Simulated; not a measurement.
{"series": "Core-level shifts of P in wurtzite AlN", "what_changes": "its site, its partner and the charge", "about": "These values are gathered from the members' own records, and the series may have further members that aren't given here. A pair of members is compared in the methods that have both. The methods disagree on it if two put it in opposite orders, each by more than any stated margin, and it's otherwise too close to tell if one is within that margin. Signs are counted likewise. A percentage is null where the mean size is within the margin. Agreement between methods doesn't show that they're right.", "quantities": [{"quantity": "its P 2p shift, against the line of P_Al(+2) in the same crystal, in eV", "methods_and_checks": ["Each is a ΔSCF shift in VASP, with a whole core hole, on r²SCAN's structure in a cell of 160 sites, and is positive for a higher binding energy. A small v is a vacancy. This method missed its lab check: r²SCAN's shifts of hosts' atoms were a mean 56% off those measured for the same bonds at surfaces, at interfaces and in films, mostly too large at charged defects and too small at neutral ones, and its shifts of guests were 89% off. That of Si–H in silicon had the wrong sign, and no metal's line was checked. In our tests on a few gas molecules, the frozen core of this PAW file for P made P 2p shifts about 8% larger than all-electron ΔSCF's in PySCF."], "members": [{"member": "P_Al(-2)", "note": "The P has 2 N at 1.84 to 1.85 Å and 2 Al at 2.54 Å.", "r²SCAN": -6.67, "HSE06": -6.65, "PBEsol": -6.22}, {"member": "P_Al(0)", "note": "The P has 3 N at 1.78 Å.", "r²SCAN": -3.31, "HSE06": -3.3, "PBEsol": -3.08}, {"member": "P_N(+4)", "note": "The P has 2 N at 1.76 to 1.88 Å and 4 Al at 2.16 to 2.57 Å. In the search for starts, the same atoms had a lower state as another defect, so this one is metastable. In r²SCAN the core levels of the atoms far from P_N(+4) scatter by 0.23 eV, so its alignment is less sure, and any error in that moves all its shifts alike.", "r²SCAN": -1.94, "HSE06": -1.9, "PBEsol": -1.71}, {"member": "P_N(0)", "note": "The P has 4 Al at 2.18 to 2.22 Å.", "r²SCAN": -7.6, "HSE06": -7.66, "PBEsol": -7.08}], "agreement": {"margin": 0.1, "all methods": {"on_each_member's_sign": {"agree": 4, "disagree": 0}, "on_each_pair's_order": {"agree": 6, "disagree": 0}}, "HSE06 against r²SCAN": {"on_each_member's_sign": {"agree": 4, "disagree": 0}, "on_each_pair's_order": {"agree": 6, "disagree": 0}, "mean_difference": 0.0025, "mean_absolute_difference_as_percent_of_the_mean_size": 0.7, "mean_absolute_difference_in_changes_between_members_as_percent_of_their_mean_size": 1.5}, "PBEsol against r²SCAN": {"on_each_member's_sign": {"agree": 4, "disagree": 0}, "on_each_pair's_order": {"agree": 6, "disagree": 0}, "mean_difference": 0.357, "mean_absolute_difference_as_percent_of_the_mean_size": 7.3, "mean_absolute_difference_in_changes_between_members_as_percent_of_their_mean_size": 5.4}}}]}